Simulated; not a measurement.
{"title": "Diffusion of Ga through ordered Ta₄N₃, as an interstitial", "series": ["Ga in conducting nitrides, between the sites", "Guests in ordered Ta₄N₃, between the sites"], "method": "Plane-wave PAW DFT in our DFT code, in a neutral periodic cell of the ideal crystal, of fixed size, at 0 K, with no zero-point energy or spin–orbit coupling. The learned potentials PET-MAD-S 1.6 and PET-OMat-S 1.0 proposed starting structures, and give none of the values. r²SCAN relaxed them with quicker settings: a 2×2×2 k-mesh, a smearing of 0.2 eV, coarser grids, larger cores for a host's late metals, and plane waves that fade out around 390 eV. r²SCAN's energies are single points at those structures, on a 6×6×6 mesh (interpolated from a coarser one) with that cutoff at 510 eV and a search for lower electronic and magnetic states, and are extrapolated from a smearing of 0.1 eV to none. PBEsol, RPBE and optB86b-vdW gave single points on the coarse mesh, with spin only where r²SCAN has moments and with those structures stretched to each one's own lattice, and take r²SCAN's correction for the mesh. Tantalum has 13 valence electrons.", "search": "As the barrier was high, each potential first led a narrow search of its own. Since a low form had been set aside, a wider search let a displaced atom go about 6.1 Å from the guest, in place of 4.7. That one isn't kept. In the one that is, the potential found 62 forms and tried 467 paths between them. Over all the searches, r²SCAN made 104 relaxations, screened the saddles that could matter by single points, and made 70 climbing-image elastic bands, from bent starts. No saddle's vibrations were calculated. The search lets the guest push out a host atom that stays near, but adds no other defect to the ideal crystal. This is diffusion through the perfect lattice, while in a real film grain boundaries are often much faster.", "definitions": "The migration barrier is the highest saddle of the lowest path found on which the guest can travel without end, over the defect's lowest form. The highest saddle over the guest's own element is the solution energy plus the barrier. The guest comes from orthorhombic (α) Ga. A relaxation volume is by how much the defect would swell the crystal at a fixed shape (which the bulk modulus also assumes), and directions are on the conventional cell's three axes.", "known_errors": "Interstitials' barriers in compounds haven't been checked against measurements. In tests, a final mesh 1.6 times as dense moved 9 barriers by 0.01 eV on average (0.4% of their size, and 0.03 eV at most), and 21 vacancies' formation energies by 0.03 eV on average (1.4% of their size, and 0.13 eV at most). Cells of twice the size moved 14 barriers by 0.09 eV on average (3.0% of their size, and 0.39 eV at most), and 12 vacancies' formation energies by 0.07 eV on average (2.3% of their size, and 0.29 eV at most). VASP in our DFT code's place moved 7 barriers by 0.01 eV on average (0.3% of their size, and 0.02 eV at most), and 4 vacancies' formation energies by 0.01 eV on average (0.3% of their size, and 0.02 eV at most). The search can miss a lower path or form. Of 53 routes that a test searched again, twice as hard and with other potentials, 4 ended with a saddle or a resting form over 0.1 eV lower, and 2 with one that much higher, by up to 23% of the barrier. ", "host": {"name": "ordered Ta₄N₃", "structure": "Nb₄N₃ type, which is rock salt with ordered vacancies on a quarter of the nitrogen sites", "space_group": "I4/mmm (139)", "r²SCAN lattice constants, Å": [4.381, 4.381, 8.578], "r²SCAN bulk modulus, GPa": 324, "supercell": "112 sites, at least 12.26 Å from their images", "formation energy, eV per atom": {"r²SCAN": -1.06, "PBEsol": -1.1, "RPBE": -0.75, "optB86b-vdW": -1.09}, "r²SCAN mean Bader charges, e": {"Ta": 1.41, "N": -1.89}}, "values": {"migration barrier, eV": {"r²SCAN": 4.59, "PBEsol": 4.49, "RPBE": 4.23, "optB86b-vdW": 4.47}, "solution energy, eV": {"r²SCAN": 4.64, "PBEsol": 4.36, "RPBE": 4.55, "optB86b-vdW": 4.35}, "highest saddle over the guest's own element, eV": {"r²SCAN": 9.23, "PBEsol": 8.85, "RPBE": 8.78, "optB86b-vdW": 8.81}, "directions": "That barrier is for travel within the (0 0 1) plane or any equivalent.", "migration barrier in all three dimensions (an upper bound), eV": {"r²SCAN": 4.97, "PBEsol": 5.26, "RPBE": 4.62, "optB86b-vdW": 5.08}, "agreement": "r²SCAN, PBEsol, RPBE and optB86b-vdW put the migration barrier from 4.23 to 4.59 eV, a spread of 8% of r²SCAN's value."}, "rates": {"about": "Each is log₁₀ of a rate in s⁻¹, as ν exp(−E/kT) with that functional's energy. ν is 4.9 THz, the frequency in a sine-shaped well of the limiting hop's r²SCAN height, length and mass. That leaves out the entropy and the number of equivalent hops, which can add two or more decades, and an error of 0.1 eV is 0.75 decades at 400 °C.", "one interstitial's passages over the highest saddle": {"100 °C": {"r²SCAN": -49.2, "PBEsol": -47.9, "RPBE": -44.5, "optB86b-vdW": -47.6}, "400 °C": {"r²SCAN": -21.6, "PBEsol": -20.9, "RPBE": -19.0, "optB86b-vdW": -20.7}, "800 °C": {"r²SCAN": -8.8, "PBEsol": -8.4, "RPBE": -7.2, "optB86b-vdW": -8.3}}}, "the lowest form, in r²SCAN": {"form": "The guest lies off the sites, 1.99 Å from the nearest.", "guest's nearest atoms' distances, Å": {"Ta": [2.35, 2.35, 2.41, 2.41, 2.41, 2.41]}, "guest's Bader charge, e": -1.03, "guest's Bader volume, Å³": 14.4, "guest's moment, μB": 0.0, "relaxation volume, Å³": 14.2, "atoms around the guest (x y z from it, Å)": "Ta 0.00 -0.01 -2.35; Ta 0.02 -0.02 2.35; Ta -2.41 0.00 0.00; Ta 0.00 2.41 0.00; Ta 0.00 -2.41 0.00; Ta 2.41 0.00 0.00; N -2.20 0.00 2.15; N 0.00 2.20 2.15; N -2.21 0.00 -2.15; N 0.00 2.21 -2.15; N 2.22 0.00 -2.15; N 0.00 -2.22 -2.15; N 0.00 -2.22 2.15; N 2.22 0.00 2.15; N -2.19 2.19 0.00; N -2.19 -2.20 0.00; N 2.20 2.19 0.00; N 2.20 -2.20 0.00"}, "the highest saddle, in r²SCAN": {"on a hop in which": "the guest moves 3.21 Å", "guest's nearest atoms' distances, Å": {"Ta": [2.22, 2.23, 2.53, 2.53, 2.65, 2.65], "N": [2.72, 2.72, 2.83, 2.84]}, "guest's Bader charge, e": -0.69, "guest's Bader volume, Å³": 13.8, "guest's moment, μB": 0.0, "relaxation volume, Å³": 18.9, "atoms around the guest (x y z from it, Å)": "Ta -1.31 -1.79 0.00; Ta 1.64 1.52 0.01; Ta -0.94 1.08 -2.08; Ta -0.94 1.08 2.09; Ta 1.17 -1.02 -2.15; Ta 1.17 -1.03 2.15; N -1.06 -1.21 -2.19; N -1.06 -1.21 2.20; N 1.29 1.26 -2.18; N 1.29 1.25 2.19; Ta -3.05 1.03 0.00; Ta -1.00 3.27 0.00; Ta 1.20 -3.25 0.00; Ta 3.30 -1.11 0.00; N -3.29 -1.15 0.00"}, "path": {"about": "Energies here are r²SCAN's with the quicker settings, over form A, which is the lowest with the final ones. These hops can be repeated without end, and each round advances the guest by 4.38 Å along [1 0 0] on average.", "forms": {"A": {"energy, eV": 0.0, "form": "The guest lies off the sites, 1.99 Å from the nearest."}, "B": {"energy, eV": 1.64, "form": "The guest lies off the sites, 1.99 Å from the nearest. Empty or shared site: N (3.2 Å from the guest). An atom of N (4.6 Å from the guest) lies off the sites, 2.14 Å from an atom of Ta."}, "C": {"energy, eV": 1.0, "form": "The guest is on a site of N, 0.05 Å from its centre. An atom of N (3.3 Å from the guest) lies off the sites, 2.14 Å from an atom of Ta."}}, "hops": [{"from": "A", "to": "B", "in which": "an atom of N moves 3.2 Å", "top, eV": 4.11}, {"from": "B", "to": "C", "in which": "the guest moves 3.21 Å", "top, eV": 4.6}, {"from": "C", "to": "B", "in which": "the guest moves 3.21 Å", "top, eV": 4.6}, {"from": "B", "to": "A", "in which": "an atom of N moves 3.2 Å", "top, eV": 4.11}]}, "notes_on_the_results": {"doubts": ["In r²SCAN this ideal crystal would gain by forming vacancies at any chemical potentials, so a real one probably differs from it, and nothing is given for an equilibrium."]}, "run_times": ["r²SCAN relaxation of the perfect supercell, in our DFT code (112 atoms): 73 s on 16 vCPUs (AMD EPYC).", "r²SCAN single points at the full cutoff, on the fine mesh with a search for lower electronic states, and on the coarse mesh, in our DFT code (112 atoms): 1,028 s on 16 vCPUs (AMD EPYC).", "single points in PBEsol, RPBE, optB86b-vdW, in our DFT code (112 atoms): 108 s on 8 vCPUs (AMD EPYC).", "relaxations of a reference crystal or molecule in each functional, in our DFT code, 8 runs (1 to 8 atoms): 5 to 128 s each on 8 vCPUs (AMD EPYC).", "a search for forms and paths with the learned potential PET-MAD-S 1.6, which only proposes structures, 2 runs (113 atoms): 4,075 to 5,928 s each on 8 vCPUs (AMD EPYC).", "a stretch of the search for the lowest path, which is many r²SCAN relaxations and elastic bands, in our DFT code, 3 runs (113 atoms): 389 to 1,037 s each on one H100.", "a search for forms and paths with the learned potential PET-OMat-S 1.0, which only proposes structures (113 atoms): 5,848 s on 8 vCPUs (AMD EPYC).", "r²SCAN single points at the full cutoff, on the fine mesh with a search for lower electronic states, and on the coarse mesh, in our DFT code, 3 runs (113 atoms): 44 to 58 s each on one H100.", "single points in PBEsol, RPBE, optB86b-vdW, in our DFT code (113 atoms): 25 s on one H100."]}